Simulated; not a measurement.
{"subject": "Diffusion of In in place of Al, with one Al vacancy, along the Σ5 (210)[001] symmetric tilt boundary of Al3Sc (L12)", "series": ["Vacancies, alone or with a guest, diffusing along the Σ5 (210)[001] symmetric tilt boundary of Al3Sc (L12), in which the moving element changes", "Diffusion of In in place of Al, with one Al vacancy, along grain boundaries of Al3Sc (L12), in which the boundary changes"], "method": "Plane-wave PAW r²SCAN, at a cutoff of 360 eV, with no spin–orbit coupling, zero-point energy, tunnelling or entropy. The periodic cell has 168 sites and one defect, 9.1 Å from its images. Its size is fixed, as are the atoms at its second boundary, 13.2 Å away. The perfect crystal's cell has 108 sites, and meshes that are about as dense. A learned potential proposed the defect's forms and the hops between them, some of several atoms at once, within about 4.5 Å of the boundary. An optimiser of ours then relaxed on r²SCAN's forces the forms that might be lowest, and the forms and saddles of the lowest routes, aiming at 0.03 eV/Å, on 3 k-points and with a Gaussian smearing of 0.25 eV. Those runs had no spin. It passed by those of the host's hops that the potential, corrected by the case's DFT results, put about 0.3 eV or more under their route's top. Hops in which atoms pass from site to site in a ring round the cell, or that take an antisite about half its width from the rest of the defect, were left out. Each relaxed hop was traced from end to end, in steps that move no atom by more than about 1 Å, so a short one may have no points but its ends and its top. No frequencies were calculated. Each energy is a single point on 18 k-points, with a search for lower electronic states, extrapolated from a smearing of 0.15 eV. There the program solves a few k-points and interpolates to the rest, and the search's trials take a coarser mesh. The other methods are such single points on r²SCAN's deciding structures, on 18 k-points, scaled to their own volume of Al3Sc: PBEsol (300 eV, lengths × 0.9961) and RPBE (300 eV, lengths × 1.0128). Lengths, charges and moments are r²SCAN's. A route is a chain of hops that carries In on without end, at least partly along the named direction, and its migration barrier is its highest point over that defect's lowest form. A guest and its vacancy or extra atom travel together, within about half the cell's width, so routes on which they part are left out. Of the host's atoms only Al was sent from site to site, so forms and routes with antisites weren't sought, though any that turned up count. They could raise or lower the barrier. Each migration barrier counts from the lowest state in its own cell, so where the boundary binds the mover it can have a higher one than the crystal and still carry more.", "known_errors": "In random cases without a gap, a second search, twice as hard and on another potential, changed the easiest direction's value by 0.03 eV on average (2% of the mean value), and by over 0.1 eV in 4 of 32, and the other direction's by 0.02 eV on average (1% of the mean value), and by over 0.1 eV in 3 of 32. In tests, mostly of metals' grain boundaries, a new search in a cell of about twice the area changed the easiest direction's value by 0.15 eV on average (8% of the mean value), and by over 0.1 eV in 7 of 12, and the other direction's by 0.13 eV on average (6% of the mean value), and by over 0.1 eV in 3 of 11. One ordered boundary or interface at 0 K isn't a real one, which is more disordered and has many routes. ", "lab_check": "Too few measurements could be compared to pass or fail our migration barriers in conducting compounds. The mean error of r²SCAN was 1.56 eV for 3 loosely measured activation energies of guests in films of TiN (205% of their size, with all of ours too high). Such measurements disagree widely, and a film may have open gaps between its grains.", "clean_boundary": {"method": "r²SCAN", "crystal": "L12", "sigma": 5, "disorientation_deg": 36.87, "energy_J_m2": 0.9, "excess_volume_A": 0.41, "work_of_separation_J_m2": 2.28, "roomiest_hole_radius_A": 2.34, "roomiest_hole_radius_in_the_bulk_A": 2.04, "repeat_in_coincidence_cells": 1, "found_by": "A search of 1,721 trials on interatomic potentials, ranked by the learned PET-MAD, varied the grains' slide, the boundary's number of atoms and its repeat, at the crystal's composition. r²SCAN relaxed the lowest candidates, and this is the lowest of those that ended soundly, or the simplest that ties with it. Another form lies within 3% of its energy."}, "in_the_perfect_crystal": [{"defect": "In in place of Al, with one Al vacancy", "searched": {"PET-MAD": {"starts": 30, "forms": 9, "paths": 23}, "r²SCAN": {"forms": 3, "paths": 3, "further_tops_looked_at": 4}}, "forms": [{"form": "A", "In": {"neighbours_A": {"Al": [2.87, 2.87, 2.94, 2.94, 3.0, 3.01, 3.03], "Sc": [2.9, 2.9, 2.97, 2.97]}, "next_atom_beyond_those_A": 3.95, "Voronoi_volume_A3": 19.7, "from_the_nearest_Al_site_A": 0.13, "Bader_charge_e": -0.95}, "emptiest_Al_site_before_it_was_emptied": {"neighbours_A": {"Sc": [2.89, 2.89, 2.89, 2.89], "Al": [2.89, 2.89, 2.89, 2.89, 2.89, 2.89, 2.89, 2.89]}, "next_atom_beyond_those_A": 4.09, "Voronoi_volume_A3": 17.1}, "nearest_atom_to_that_site_now_A": 2.76, "In_to_that_A": 2.76, "over_the_lowest_form_eV": {"r²SCAN": 0.0}}, {"form": "B", "In": {"neighbours_A": {"Al": [2.92, 2.92, 2.93, 2.93, 2.95, 2.95, 2.95, 2.95], "Sc": [2.92, 2.93, 2.93, 2.93]}, "next_atom_beyond_those_A": 4.02, "Voronoi_volume_A3": 17.9, "from_the_nearest_Al_site_A": 0.03, "Bader_charge_e": -1.0}, "emptiest_Al_site_before_it_was_emptied": {"neighbours_A": {"Sc": [2.89, 2.89, 2.89, 2.89], "Al": [2.89, 2.89, 2.89, 2.89, 2.89, 2.89, 2.89, 2.89]}, "next_atom_beyond_those_A": 4.09, "Voronoi_volume_A3": 17.1}, "nearest_atom_to_that_site_now_A": 2.86, "In_to_that_A": 4.12, "over_the_lowest_form_eV": {"r²SCAN": 0.2}}], "main_hops": [{"hop": 1, "between_forms": ["A", "A"], "atoms_that_move_A": [["In", 2.64]], "In_at_the_top": {"neighbours_A": {"Al": [2.63, 2.63, 3.05, 3.05], "Sc": [2.8, 2.8]}, "next_atom_beyond_those_A": 3.41, "Voronoi_volume_A3": 22.5, "Bader_charge_e": -0.89}, "top_over_its_two_ends_eV": {"r²SCAN": [0.88, 0.88]}, "top_over_the_lowest_form_eV": {"r²SCAN": 0.88}}, {"hop": 2, "between_forms": ["A", "one that isn't listed"], "atoms_that_move_A": [["Al", 2.81]], "Al_at_the_top": {"neighbours_A": {"Al": [2.54, 2.54, 2.92, 2.95], "Sc": [2.8, 2.8]}, "next_atom_beyond_those_A": 3.39, "Voronoi_volume_A3": 21.7, "Bader_charge_e": -0.72}, "top_over_the_lowest_form_eV": {"r²SCAN": 1.08}}, {"hop": 3, "between_forms": ["A", "B"], "atoms_that_move_A": [["Al", 2.84]], "Al_at_the_top": {"neighbours_A": {"Al": [2.57, 2.57, 3.07], "Sc": [2.75, 2.75], "In": [2.95]}, "next_atom_beyond_those_A": 3.34, "Voronoi_volume_A3": 21.8, "Bader_charge_e": -0.64}, "top_over_its_two_ends_eV": {"r²SCAN": [1.14, 0.95]}, "top_over_the_lowest_form_eV": {"r²SCAN": 1.14}}], "lowest_route_in_any_direction": {"hops_in_a_repeat": 6, "repeat_A": 4.09, "highest_hop": 3, "migration_barrier_eV": {"r²SCAN": 1.14, "PBEsol": 1.05, "RPBE": 0.99}}}], "at_the_boundary": [{"defect": "In in place of Al, with one Al vacancy", "searched": {"PET-MAD": {"starts": 131, "forms": 123, "paths": 331}, "r²SCAN": {"forms": 15, "paths": 13}}, "forms": [{"form": "A", "In": {"height_A": 0.06, "neighbours_A": {"Al": [2.62, 2.98, 2.98, 2.98, 3.02], "Sc": [3.05, 3.05, 3.51, 3.52, 3.54, 3.54]}, "next_atom_beyond_those_A": 4.1, "Voronoi_volume_A3": 23.7, "from_the_nearest_Al_site_A": 0.41}, "emptiest_Al_site_before_it_was_emptied": {"height_A": 1.26, "neighbours_A": {"Al": [2.56, 2.69, 2.75, 2.77, 2.77, 3.07], "Sc": [2.85, 2.85, 2.96, 2.96]}, "next_atom_beyond_those_A": 3.89, "Voronoi_volume_A3": 17.1}, "nearest_atom_to_that_site_now_A": 2.15, "In_to_that_A": 2.15, "over_the_lowest_form_eV": {"r²SCAN": 0.0}}, {"form": "B", "In": {"height_A": 0.98, "neighbours_A": {"Al": [2.86, 2.9, 2.96, 3.0, 3.01, 3.04], "Sc": [2.91, 2.92, 2.95, 2.99]}, "next_atom_beyond_those_A": 3.83, "Voronoi_volume_A3": 20.8, "from_the_nearest_Al_site_A": 0.41}, "emptiest_Al_site_before_it_was_emptied": {"height_A": 0.22, "neighbours_A": {"Al": [2.56, 2.6, 2.69, 2.76, 2.76, 2.86], "Sc": [3.07, 3.07, 3.31, 3.31]}, "next_atom_beyond_those_A": 3.94, "Voronoi_volume_A3": 18.8}, "nearest_atom_to_that_site_now_A": 2.09, "In_to_that_A": 2.16, "host_atoms_well_off_their_sites": 1, "over_the_lowest_form_eV": {"r²SCAN": 0.45}}, {"form": "C", "In": {"height_A": 0.11, "neighbours_A": {"Al": [2.62, 2.66, 2.78, 2.8, 2.88, 3.0], "Sc": [3.13, 3.15, 3.34, 3.34]}, "next_atom_beyond_those_A": 3.8, "Voronoi_volume_A3": 20.3, "from_the_nearest_Al_site_A": 0.11}, "emptiest_Al_site_before_it_was_emptied": {"height_A": 0.22, "neighbours_A": {"Al": [2.56, 2.6, 2.69, 2.76, 2.76, 2.86], "Sc": [3.07, 3.07, 3.31, 3.31]}, "next_atom_beyond_those_A": 3.94, "Voronoi_volume_A3": 18.8}, "nearest_atom_to_that_site_now_A": 2.17, "In_to_that_A": 4.09, "over_the_lowest_form_eV": {"r²SCAN": 0.46}}, {"form": "D", "In": {"height_A": 0.12, "neighbours_A": {"Al": [2.63, 2.64, 2.77, 2.85, 2.91, 3.0], "Sc": [3.04, 3.12, 3.24, 3.27]}, "next_atom_beyond_those_A": 3.81, "Voronoi_volume_A3": 19.8, "from_the_nearest_Al_site_A": 0.11}, "emptiest_Al_site_before_it_was_emptied": {"height_A": 0.22, "neighbours_A": {"Al": [2.56, 2.6, 2.69, 2.76, 2.76, 2.86], "Sc": [3.07, 3.07, 3.31, 3.31]}, "next_atom_beyond_those_A": 3.94, "Voronoi_volume_A3": 18.8}, "nearest_atom_to_that_site_now_A": 2.17, "In_to_that_A": 6.17, "over_the_lowest_form_eV": {"r²SCAN": 0.52}}, {"form": "E", "In": {"height_A": 1.21, "neighbours_A": {"Al": [2.62, 2.76, 2.82, 2.84, 2.87, 3.07], "Sc": [2.89, 2.9, 2.96, 2.98]}, "next_atom_beyond_those_A": 3.85, "Voronoi_volume_A3": 18.1, "from_the_nearest_Al_site_A": 0.06}, "emptiest_Al_site_before_it_was_emptied": {"height_A": 0.22, "neighbours_A": {"Al": [2.56, 2.6, 2.69, 2.76, 2.76, 2.86], "Sc": [3.07, 3.07, 3.31, 3.31]}, "next_atom_beyond_those_A": 3.94, "Voronoi_volume_A3": 18.8}, "nearest_atom_to_that_site_now_A": 2.18, "In_to_that_A": 4.92, "over_the_lowest_form_eV": {"r²SCAN": 0.66}}, {"form": "F", "In": {"height_A": 0.31, "neighbours_A": {"Al": [2.57, 2.83, 2.84, 2.89, 2.9, 3.26, 3.26], "Sc": [2.82, 2.87, 2.87]}, "next_atom_beyond_those_A": 3.87, "Voronoi_volume_A3": 19.2, "from_the_nearest_Al_site_A": 2.1}, "emptiest_Al_site_before_it_was_emptied": {"height_A": 0.22, "neighbours_A": {"Al": [2.56, 2.6, 2.69, 2.76, 2.76, 2.86], "Sc": [3.07, 3.07, 3.31, 3.31]}, "next_atom_beyond_those_A": 3.94, "Voronoi_volume_A3": 18.8}, "nearest_atom_to_that_site_now_A": 2.12, "In_to_that_A": 2.12, "over_the_lowest_form_eV": {"r²SCAN": 0.8}}, {"form": "G", "In": {"height_A": 1.11, "neighbours_A": {"Al": [2.71, 2.74, 2.78, 2.83], "Sc": [2.96, 2.97, 3.05, 3.05]}, "next_atom_beyond_those_A": 3.46, "Voronoi_volume_A3": 20.2, "from_the_nearest_Al_site_A": 0.36}, "emptiest_Al_site_before_it_was_emptied": {"height_A": 1.93, "neighbours_A": {"Al": [2.76, 2.76, 2.77, 2.77, 2.89, 2.89, 2.98, 2.98], "Sc": [2.94, 2.95, 3.11, 3.24]}, "next_atom_beyond_those_A": 4.09, "Voronoi_volume_A3": 17.5}, "nearest_atom_to_that_site_now_A": 2.06, "In_to_that_A": 2.56, "host_atoms_well_off_their_sites": 1, "over_the_lowest_form_eV": {"r²SCAN": 0.92}}, {"form": "H", "In": {"height_A": 0.02, "neighbours_A": {"Al": [2.65, 2.75, 2.92, 2.95, 2.97, 3.05], "Sc": [3.07, 3.07, 3.18, 3.32]}, "next_atom_beyond_those_A": 3.55, "Voronoi_volume_A3": 20.4, "from_the_nearest_Al_site_A": 0.26}, "emptiest_Al_site_before_it_was_emptied": {"height_A": 1.93, "neighbours_A": {"Al": [2.76, 2.76, 2.77, 2.77, 2.89, 2.89, 2.98, 2.98], "Sc": [2.94, 2.95, 3.11, 3.24]}, "next_atom_beyond_those_A": 4.09, "Voronoi_volume_A3": 17.5}, "nearest_atom_to_that_site_now_A": 2.04, "In_to_that_A": 4.68, "host_atoms_well_off_their_sites": 1, "over_the_lowest_form_eV": {"r²SCAN": 0.95}}], "main_hops": [{"hop": 1, "between_forms": ["B", "A"], "atoms_that_move_A": [["Al", 2.01], ["In", 1.75]], "In_at_the_top": {"height_A": 0.92, "neighbours_A": {"Al": [2.8, 3.02, 3.04, 3.06, 3.1], "Sc": [2.91, 2.92, 2.95, 2.97]}, "next_atom_beyond_those_A": 3.5, "Voronoi_volume_A3": 22.0}, "top_over_its_two_ends_eV": {"r²SCAN": [0.26, 0.71]}, "top_over_the_lowest_form_eV": {"r²SCAN": 0.71}}, {"hop": 2, "between_forms": ["C", "F"], "atoms_that_move_A": [["In", 2.09]], "In_at_the_top": {"height_A": 0.18, "neighbours_A": {"Al": [2.59, 2.65, 2.66, 2.94], "Sc": [2.85, 2.94, 3.04]}, "next_atom_beyond_those_A": 3.4, "Voronoi_volume_A3": 20.3}, "top_over_its_two_ends_eV": {"r²SCAN": [0.51, 0.17]}, "top_over_the_lowest_form_eV": {"r²SCAN": 0.97}}, {"hop": 3, "between_forms": ["one that isn't listed", "H"], "atoms_that_move_A": [["Al", 2.01]], "Al_at_the_top": {"height_A": 0.7, "neighbours_A": {"Al": [2.55, 2.63, 2.78, 3.03, 3.16, 3.22], "Sc": [2.79, 2.9]}, "next_atom_beyond_those_A": 3.38, "Voronoi_volume_A3": 20.3}, "top_over_the_lowest_form_eV": {"r²SCAN": 1.07}}, {"hop": 4, "between_forms": ["one that isn't listed", "one that isn't listed"], "atoms_that_move_A": [["Al", 2.14]], "Al_at_the_top": {"height_A": 0.5, "neighbours_A": {"Al": [2.59, 3.2], "Sc": [2.85, 2.85, 3.1, 3.12]}, "next_atom_beyond_those_A": 3.46, "Voronoi_volume_A3": 23.5}, "top_over_the_lowest_form_eV": {"r²SCAN": 1.08}}, {"hop": 5, "between_forms": ["B", "one that isn't listed"], "atoms_that_move_A": [["Al", 2.24]], "Al_at_the_top": {"height_A": 0.09, "neighbours_A": {"Al": [2.51, 2.57, 2.7, 3.24], "In": [2.6], "Sc": [2.87, 2.89, 3.18]}, "next_atom_beyond_those_A": 3.63, "Voronoi_volume_A3": 19.3}, "top_over_the_lowest_form_eV": {"r²SCAN": 1.09}}, {"hop": 6, "between_forms": ["D", "H"], "atoms_that_move_A": [["Al", 2.77], ["Al", 1.46]], "Al_at_the_top": {"height_A": 0.75, "neighbours_A": {"Al": [2.59, 2.69, 2.8, 2.97, 3.13, 3.23], "Sc": [2.8, 2.92]}, "next_atom_beyond_those_A": 3.42, "Voronoi_volume_A3": 20.6}, "top_over_its_two_ends_eV": {"r²SCAN": [0.64, 0.21]}, "top_over_the_lowest_form_eV": {"r²SCAN": 1.16}}, {"hop": 7, "between_forms": ["E", "G"], "atoms_that_move_A": [["Al", 2.67], ["Al", 1.36]], "Al_at_the_top": {"height_A": 0.86, "neighbours_A": {"Al": [2.58, 2.69, 2.77, 3.21, 3.28], "Sc": [2.83, 3.0], "In": [3.15]}, "next_atom_beyond_those_A": 3.45, "Voronoi_volume_A3": 21.3}, "top_over_its_two_ends_eV": {"r²SCAN": [0.5, 0.25]}, "top_over_the_lowest_form_eV": {"r²SCAN": 1.16}}], "lowest_route_along_[001]": {"hops_in_a_repeat": 10, "repeat_A": {"[001]": 4.09, "[1-20]": 0.0}, "highest_hop": 6, "migration_barrier_eV": {"r²SCAN": 1.16, "PBEsol": 0.91, "RPBE": 0.97}}, "lowest_route_along_[1-20]": {"hops_in_a_repeat": 34, "repeat_A": {"[001]": 0.0, "[1-20]": 9.14}, "highest_hop": 7, "migration_barrier_eV": {"r²SCAN": 1.16, "PBEsol": 0.91, "RPBE": 1.0}}}], "result": {"in the perfect crystal": {"migration_barrier_eV": {"r²SCAN": 1.14, "PBEsol": 1.05, "RPBE": 0.99}}, "along [001]": {"migration_barrier_eV": {"r²SCAN": 1.16, "PBEsol": 0.91, "RPBE": 0.97}}, "along [1-20]": {"migration_barrier_eV": {"r²SCAN": 1.16, "PBEsol": 0.91, "RPBE": 1.0}}, "segregation_energy_eV_negative_if_bound": {"r²SCAN": -1.28, "PBEsol": -1.25, "RPBE": -1.17}, "easiest_top_over_the_lowest_state_in_the_perfect_crystal_eV": {"r²SCAN": -0.12, "PBEsol": -0.34, "RPBE": -0.19}, "easiest_direction_less_the_perfect_crystal_eV": {"r²SCAN": 0.01, "PBEsol": -0.14, "RPBE": -0.01}, "agreement": "In PBEsol the migration barrier is lower along the boundary. In r²SCAN and RPBE the difference is within 0.05 eV of zero. They span 0.15 eV, or 107% of the largest.", "with_the_segregation_energy_counted": {"about": "That difference plus the segregation energy is the change in the activation energy of the flux that this defect carries, while it's dilute and in equilibrium with the perfect crystal. A strongly bound one soon fills its sites, and then gains less. Another defect may carry more.", "easiest_direction_less_the_perfect_crystal_eV": {"r²SCAN": -1.26, "PBEsol": -1.39, "RPBE": -1.18}, "agreement": "The methods agree on the sign. In r²SCAN, PBEsol and RPBE that flux has a lower activation energy along the boundary. They span 0.21 eV, or 15% of the largest."}, "log10_rates": {"about": "The common logarithm of (kT/h) exp(−E/kT), per second, with that migration barrier as E. The prefactor is assumed, and entropies and correlation are left out, so it may be off by a few powers of ten. It's for a defect that is already there.", "at_100_C": {"easiest direction": {"r²SCAN": -2.8, "PBEsol": 0.6, "RPBE": -0.2, "spread": 3.4}, "perfect crystal": {"r²SCAN": -2.5, "PBEsol": -1.3, "RPBE": -0.5, "spread": 2.0}}, "at_400_C": {"easiest direction": {"r²SCAN": 4.5, "PBEsol": 6.3, "RPBE": 5.9, "spread": 1.8}, "perfect crystal": {"r²SCAN": 4.6, "PBEsol": 5.3, "RPBE": 5.7, "spread": 1.1}}}}, "structures": {"of": "In in place of Al, with one Al vacancy, at the boundary, relaxed in r²SCAN", "cell_A": [[12.2598, 0.0, 0.0], [0.0, 9.1379, 0.0], [0.0, 0.0, 26.415]], "boundary_at_z_A": 13.21, "symbols": "Sc Sc Sc Sc Sc Sc Al Al Al Al Al Al Al Al Al Al Al Al Al Al Al Al Al Al Sc Sc Sc Sc Sc Sc Sc Sc Sc Sc Sc Sc Sc Sc Sc Sc Sc Sc Sc Sc Sc Sc Sc Sc Sc Sc Sc Sc Sc Sc Sc Sc Sc Sc Sc Sc Al Al Al Al Al Al Al Al Al Al Al Al Al Al Al Al Al Al Al Al Al Al Al Al Al Al Al Al Al Al Al Al Al Al Al Al Al Al Al Al Al Al Al Al Al Al Al Al Al Al Al Al Al Al Al Al Al Al Al Al Al Al Al Al Al Al Al Al Al Al Al Al Al Al Al Al Al Al Al Al Al Al Al Al Al Al Al Al Al Al Al Al Al Al Al Al Al Al Al Al Al Al Al Al Al Al In", "lowest_form_A": [[0.0, 8.48, 0.87], [0.0, 3.91, 25.54], [4.09, 8.48, 0.87], [4.09, 3.91, 25.54], [8.17, 8.48, 0.87], [8.17, 3.91, 25.54], [2.04, 1.54, 0.22], [2.04, 4.02, 1.26], [0.0, 2.27, 1.93], [0.0, 6.84, 24.49], [2.04, 8.59, 25.15], [2.04, 6.11, 26.2], [6.13, 1.54, 0.22], [6.13, 4.02, 1.26], [4.09, 2.27, 1.93], [4.09, 6.84, 24.49], [6.13, 8.59, 25.15], [6.13, 6.11, 26.2], [10.22, 1.54, 0.22], [10.22, 4.02, 1.26], [8.17, 2.27, 1.93], [8.17, 6.84, 24.49], [10.22, 8.59, 25.15], [10.22, 6.11, 26.2], [0.0, 5.04, 2.98], [0.0, 1.41, 4.76], [0.0, 6.89, 6.62], [0.0, 3.22, 8.49], [0.0, 8.72, 10.26], [-0.05, 5.35, 12.33], [-0.01, 0.6, 14.1], [0.04, 4.08, 16.09], [0.0, 7.73, 17.94], [0.0, 2.27, 19.8], [0.0, 5.94, 21.66], [0.0, 0.45, 23.43], [4.09, 5.04, 2.98], [4.08, 1.41, 4.76], [4.08, 6.89, 6.61], [4.08, 3.22, 8.49], [4.08, 8.73, 10.26], [4.13, 5.34, 12.33], [4.1, 0.6, 14.11], [4.05, 4.08, 16.09], [4.08, 7.73, 17.94], [4.08, 2.27, 19.8], [4.08, 5.94, 21.66], [4.08, 0.45, 23.43], [8.17, 5.04, 2.98], [8.17, 1.41, 4.76], [8.17, 6.89, 6.61], [8.17, 3.22, 8.48], [8.17, 8.73, 10.24], [8.17, 5.28, 12.34], [8.17, 0.66, 14.08], [8.17, 4.1, 16.15], [8.17, 7.74, 17.95], [8.17, 2.27, 19.8], [8.17, 5.94, 21.66], [8.17, 0.45, 23.43], [2.04, 6.93, 2.26], [2.04, 0.47, 2.87], [0.0, 7.81, 3.84], [2.04, 3.22, 3.89], [2.04, 5.95, 4.82], [2.04, 8.71, 5.66], [0.0, 4.14, 5.72], [2.04, 2.32, 6.62], [0.0, 0.5, 7.52], [2.04, 5.05, 7.57], [2.04, 7.83, 8.41], [2.04, 1.42, 9.38], [-0.0, 5.96, 9.39], [2.04, 4.17, 10.37], [2.04, 6.83, 10.97], [0.01, 2.34, 11.33], [2.04, 0.62, 12.03], [2.04, 7.52, 13.43], [0.01, 6.84, 15.11], [2.04, 2.07, 15.56], [2.04, 8.62, 16.08], [-0.03, 1.32, 17.05], [2.04, 5.92, 17.0], [2.04, 3.22, 17.99], [2.04, 0.44, 18.84], [0.0, 5.0, 18.88], [2.04, 6.82, 19.78], [0.0, 8.66, 20.7], [2.04, 4.11, 20.76], [2.04, 1.35, 21.59], [2.04, 7.76, 22.53], [-0.0, 3.22, 22.58], [2.04, 5.02, 23.55], [2.04, 2.35, 24.16], [6.13, 6.93, 2.26], [6.13, 0.47, 2.87], [4.08, 7.81, 3.84], [6.13, 3.22, 3.89], [6.13, 5.95, 4.82], [6.13, 8.71, 5.66], [4.08, 4.14, 5.72], [6.12, 2.32, 6.62], [4.08, 0.5, 7.52], [6.13, 5.06, 7.57], [6.13, 7.83, 8.4], [6.12, 1.41, 9.34], [4.08, 5.96, 9.39], [6.12, 4.15, 10.36], [6.14, 6.84, 10.94], [4.08, 2.34, 11.32], [6.13, 0.6, 11.96], [6.12, 3.07, 13.02], [6.14, 7.63, 13.42], [6.12, 5.16, 14.47], [4.07, 6.84, 15.11], [6.12, 2.18, 15.46], [6.12, 8.64, 16.06], [4.11, 1.32, 17.05], [6.12, 5.91, 17.08], [6.12, 3.19, 18.0], [6.13, 0.44, 18.85], [4.08, 5.0, 18.88], [6.12, 6.84, 19.8], [4.08, 8.66, 20.7], [6.12, 4.1, 20.75], [6.13, 1.35, 21.6], [6.13, 7.76, 22.53], [4.09, 3.22, 22.58], [6.13, 5.02, 23.55], [6.13, 2.35, 24.16], [10.22, 6.93, 2.26], [10.22, 0.47, 2.87], [8.17, 7.81, 3.83], [10.22, 3.22, 3.89], [10.22, 5.95, 4.82], [10.22, 8.71, 5.66], [8.17, 4.14, 5.72], [10.22, 2.32, 6.62], [8.17, 0.5, 7.51], [10.22, 5.06, 7.57], [10.22, 7.83, 8.4], [10.22, 1.41, 9.34], [8.17, 5.95, 9.38], [10.22, 4.15, 10.36], [10.2, 6.84, 10.94], [8.17, 2.34, 11.3], [10.22, 0.6, 11.96], [10.21, 3.07, 13.02], [10.2, 7.63, 13.42], [10.23, 5.16, 14.47], [8.17, 6.87, 15.14], [10.22, 2.18, 15.46], [10.22, 8.64, 16.06], [8.17, 1.33, 17.03], [10.22, 5.91, 17.08], [10.22, 3.19, 18.0], [10.22, 0.44, 18.85], [8.17, 5.01, 18.89], [10.22, 6.83, 19.8], [8.17, 8.67, 20.7], [10.22, 4.1, 20.75], [10.22, 1.35, 21.6], [10.22, 7.76, 22.53], [8.17, 3.22, 22.58], [10.21, 5.02, 23.55], [10.22, 2.35, 24.16], [2.04, 3.33, 13.27]], "top_of_the_easiest_route_A": [[0.0, 8.48, 0.87], [0.0, 3.91, 25.54], [4.09, 8.48, 0.87], [4.09, 3.91, 25.54], [8.17, 8.48, 0.87], [8.17, 3.91, 25.54], [2.04, 1.54, 0.22], [2.04, 4.02, 1.26], [0.0, 2.27, 1.93], [0.0, 6.84, 24.49], [2.04, 8.59, 25.15], [2.04, 6.11, 26.2], [6.13, 1.54, 0.22], [6.13, 4.02, 1.26], [4.09, 2.27, 1.93], [4.09, 6.84, 24.49], [6.13, 8.59, 25.15], [6.13, 6.11, 26.2], [10.22, 1.54, 0.22], [10.22, 4.02, 1.26], [8.17, 2.27, 1.93], [8.17, 6.84, 24.49], [10.22, 8.59, 25.15], [10.22, 6.11, 26.2], [0.0, 5.02, 2.99], [-0.0, 1.38, 4.76], [-0.0, 6.85, 6.61], [-0.01, 3.18, 8.45], [0.02, 8.66, 10.28], [-0.04, 5.29, 12.33], [-0.04, 0.73, 14.1], [0.06, 4.17, 16.11], [0.0, 7.78, 17.94], [-0.0, 2.32, 19.81], [0.0, 5.97, 21.65], [-0.0, 0.46, 23.43], [4.09, 5.02, 2.99], [4.09, 1.38, 4.76], [4.1, 6.85, 6.63], [4.1, 3.18, 8.5], [4.07, 8.66, 10.34], [4.07, 5.02, 12.22], [4.0, 0.96, 14.06], [4.12, 4.13, 16.03], [4.1, 7.78, 17.94], [4.1, 2.31, 19.79], [4.09, 5.97, 21.64], [4.09, 0.46, 23.44], [8.17, 5.02, 2.99], [8.16, 1.38, 4.77], [8.16, 6.85, 6.63], [8.16, 3.18, 8.5], [8.15, 8.66, 10.3], [8.26, 5.1, 12.29], [8.26, 0.78, 14.08], [8.13, 4.15, 16.08], [8.15, 7.79, 17.9], [8.17, 2.31, 19.8], [8.17, 5.97, 21.65], [8.17, 0.46, 23.43], [2.05, 6.92, 2.26], [2.04, 0.46, 2.87], [-0.0, 7.79, 3.84], [2.04, 3.2, 3.89], [2.05, 5.92, 4.83], [2.05, 8.68, 5.67], [-0.0, 4.11, 5.72], [2.05, 2.28, 6.62], [-0.0, 0.45, 7.52], [2.05, 5.02, 7.57], [2.05, 7.77, 8.42], [2.04, 1.35, 9.3], [-0.01, 5.91, 9.37], [2.02, 4.08, 10.3], [2.05, 6.71, 10.93], [-0.06, 2.31, 11.23], [2.02, 0.72, 11.91], [1.9, 7.78, 13.3], [2.2, 5.5, 14.46], [-0.02, 6.93, 15.12], [2.01, 2.15, 15.63], [2.09, 8.65, 16.02], [-0.04, 1.37, 17.07], [2.08, 5.97, 17.08], [2.06, 3.27, 18.02], [2.05, 0.49, 18.83], [0.0, 5.06, 18.88], [2.05, 6.88, 19.79], [0.0, 8.7, 20.69], [2.05, 4.14, 20.75], [2.05, 1.37, 21.59], [2.04, 7.78, 22.52], [0.0, 3.24, 22.58], [2.04, 5.04, 23.54], [2.04, 2.36, 24.15], [6.13, 6.92, 2.26], [6.13, 0.46, 2.87], [4.09, 7.79, 3.84], [6.13, 3.2, 3.9], [6.13, 5.93, 4.83], [6.13, 8.68, 5.68], [4.09, 4.1, 5.73], [6.13, 2.27, 6.64], [4.1, 0.45, 7.54], [6.13, 5.01, 7.56], [6.12, 7.76, 8.49], [6.12, 1.34, 9.42], [4.15, 5.92, 9.42], [6.15, 4.12, 10.38], [6.12, 6.83, 11.34], [4.17, 2.25, 11.29], [6.15, 3.03, 13.08], [6.11, 9.47, 12.17], [6.15, 5.38, 14.25], [4.47, 7.34, 13.95], [6.16, 2.16, 15.5], [6.07, 8.62, 15.86], [4.12, 1.34, 17.03], [6.12, 5.98, 16.98], [6.13, 3.26, 17.98], [6.14, 0.48, 18.82], [4.11, 5.06, 18.84], [6.13, 6.88, 19.77], [4.09, 8.7, 20.69], [6.13, 4.14, 20.74], [6.13, 1.37, 21.58], [6.13, 7.78, 22.52], [4.09, 3.24, 22.57], [6.13, 5.04, 23.54], [6.13, 2.36, 24.15], [10.22, 6.92, 2.26], [10.21, 0.46, 2.87], [8.17, 7.79, 3.84], [10.21, 3.2, 3.89], [10.21, 5.92, 4.83], [10.21, 8.68, 5.67], [8.17, 4.11, 5.73], [10.2, 2.28, 6.62], [8.15, 0.45, 7.54], [10.2, 5.03, 7.58], [10.21, 7.78, 8.41], [10.21, 1.35, 9.33], [8.12, 5.92, 9.43], [10.21, 4.09, 10.34], [10.2, 6.77, 10.94], [8.14, 2.24, 11.32], [10.22, 0.58, 11.94], [10.24, 3.04, 13.0], [10.21, 7.64, 13.4], [10.23, 5.16, 14.45], [8.18, 6.94, 15.05], [10.24, 2.29, 15.48], [10.22, 8.73, 16.07], [8.2, 1.38, 17.03], [10.2, 5.98, 17.04], [10.22, 3.27, 18.0], [10.21, 0.48, 18.85], [8.16, 5.06, 18.86], [10.21, 6.87, 19.78], [8.17, 8.7, 20.68], [10.21, 4.14, 20.74], [10.21, 1.38, 21.59], [10.21, 7.78, 22.52], [8.17, 3.24, 22.57], [10.21, 5.04, 23.54], [10.21, 2.36, 24.16], [1.91, 3.16, 13.2]]}, "run_times": ["search for forms and paths on the learned potential PET-MAD (167 atoms): 1,975 s on 16 vCPUs (Intel Xeon).", "r²SCAN relaxations of forms, paths and saddles in the DFT code, 9 runs (167 atoms): 11 to 98 s each on one H100.", "force constants on the learned potential PET-MAD, from which DFT's optimiser starts, 8 runs (167 atoms): 68 to 321 s each on 8 vCPUs (AMD EPYC, Intel Xeon).", "search for forms and paths on the learned potential PET-MAD, 10 runs (107 to 167 atoms): 3 to 195 s each on 8 vCPUs (AMD EPYC, Intel Xeon).", "r²SCAN single point, with a search for lower electronic states, in the DFT code, 15 runs (167 atoms): 25 to 33 s each on one H100.", "PBEsol stresses of the perfect crystal, for its lattice, in the DFT code (4 atoms): 5 s on 16 vCPUs (AMD EPYC).", "PBEsol single point, with a search for lower electronic states, in the DFT code, 3 runs (167 atoms): 17 to 19 s each on one H100.", "RPBE stresses of the perfect crystal, for its lattice, in the DFT code (4 atoms): 5 s on 16 vCPUs (AMD EPYC).", "RPBE single point, with a search for lower electronic states, in the DFT code, 3 runs (167 atoms): 19 to 25 s each on one H100.", "r²SCAN single point, with a search for lower electronic states, in the DFT code (168 atoms): 477 s on 16 vCPUs (Intel Xeon).", "PBEsol single point, with a search for lower electronic states, in the DFT code (168 atoms): 15 s on one H200.", "RPBE single point, with a search for lower electronic states, in the DFT code (168 atoms): 15 s on one H200.", "r²SCAN relaxations of forms, paths and saddles in the DFT code, 5 runs (107 atoms): 31 to 471 s each on 8 vCPUs (AMD EPYC 9755).", "r²SCAN single point, with a search for lower electronic states, in the DFT code, 6 runs (107 to 108 atoms): 281 to 429 s each on 8 vCPUs (AMD EPYC 9755, Intel Xeon).", "PBEsol single point, with a search for lower electronic states, in the DFT code, 3 runs (107 to 108 atoms): 85 to 102 s each on 8 vCPUs (AMD EPYC, AMD EPYC 9755).", "RPBE single point, with a search for lower electronic states, in the DFT code, 3 runs (107 to 108 atoms): 86 to 98 s each on 8 vCPUs (AMD EPYC, AMD EPYC 9755)."]}